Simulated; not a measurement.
{"formula": "Ti2V2In", "space_group": "I4/mmm", "property": "magnetic ground state among collinear orders", "method": {"name": "r²SCAN", "program": "dft", "known_error": "On metals of V to Ni other than oxides and halides in our tests, it told rightly whether a magnet has a net moment or is an antiferromagnet in 82 of 96, made strong magnets' net moments 14% too large on average, and gave moments to 13 of 22 that have no magnetic order. Its competing phases and elements may have used any of our builds. Put on one zero, their energies agreed within 0.13 meV per atom in nine of ten, but about one magnetic run in fifty ended in another state."}, "notes": ["The moments are spins alone, and a site's is that within a sphere whose radius is about 0.4 of its atom's shortest bond.", "Plain r²SCAN's moments in the antiferromagnetic metals that we tested were about right where the measured ones are large, but 1 to 2 μB too high where those are about 2 μB or less. Plain r²SCAN also gives moments, small or large, to many metals that have no magnetic order.", "r²SCAN's large moments on V made several metals' volumes over 5% too large in our tests."], "caution": "Some of these results are doubtful; see the notes after them.", "structure": {"cell": {"a": 3.242, "c": 15.95}, "sites": [["Ti", "4e", 0, 0, 0.3841], ["V", "4e", 0, 0, 0.208], ["In", "2a", 0, 0, 0]], "relaxed_in": "r²SCAN", "starting_structure": "a guess, made by putting other elements into another crystal's structure, and relaxing or resizing it with learned potentials"}, "values": {"magnetic_order": "antiferromagnetic", "kind_of_order_is_decided_in_this_method": true, "net_moment_μB_per_formula_unit": 0.0, "site_moments_μB": {"Ti": [0.12, -0.12], "V": [1.55, -1.55]}, "list_of_orders": [{"order": "the ground state's order (spins opposed in all of the V–V pairs at 2.66 Å and none at 6.63 Å)", "energy_meV_per_magnetic_atom": -77}, {"order": "spins opposed in all of the V–V pairs at 2.66 Å and all at 6.63 Å", "energy_meV_per_magnetic_atom": -72}, {"order": "spins opposed in half of the V–V pairs at 2.66 Å and all at 6.63 Å (0.9 μB on V)", "energy_meV_per_magnetic_atom": -33}, {"order": "spins opposed in half of the V–V pairs at 2.66 Å and none at 6.63 Å (0.9 μB on V)", "energy_meV_per_magnetic_atom": -31}, {"order": "no moments", "energy_meV_per_magnetic_atom": 0}]}, "ground_state": {"method": "r²SCAN", "program": "dft", "energy_above_hull_meV_per_atom": 17}, "notes_on_the_results": {"notes": ["By their coarse meshes of k-points, the list's energies can be several meV off.", "Spins are opposed in all of the V–V pairs at 2.66 Å and in none at 3.24 Å. The spins form (001) layers 1.3 to 6.6 Å apart, two up and two down.", "This is the lowest state found from 27 collinear starts. The list's distances and energies, per V, are from rougher runs with fewer k-points, on one structure close to the final one. With the two compared states relaxed and with the full k-points, this state lies 36 meV per V below the state without moments."]}}